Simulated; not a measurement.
{"property": "nucleation of a metal on a surface: a small cluster, flat against heaped", "metal": "Mg", "atoms": 3, "substrate": "bare MgO(100)", "series": ["Mg clusters on bare MgO(100), by the number of atoms", "Clusters of 3 atoms on bare MgO(100), by the metal", "Clusters of 3 Mg atoms, by the substrate"], "slab": "The slab was cut from the bulk crystal, with 3 planes, of which the lowest is held. Its back is bare and relaxed. Its cell has 96 atoms.", "method": "Plane-wave PAW DFT, with a dipole correction, a 2×2 k-mesh shifted off Γ and 0.03 eV of Gaussian smearing, from which the energies are extrapolated to none. r²SCAN+rVV10 (cutoff 570 eV) chose the structures. PBEsol (510 eV) and rev-vdW-DF2 (510 eV) relaxed those again wherever they give a value, with no wider search. All are on r²SCAN+rVV10's lattice. In the DFT code each final energy had a search for lower electronic states with collinear spins, which doesn't try every magnetic order. There is no spin–orbit, zero-point or thermal term, and no vibrations were calculated. The free atom is in each method's lowest state, which needn't be the real atom's.", "search": "The learned potentials PET-MAD-S v1.6.0 and PET-OMat-S v1.0.0 (with D3) and a third one relaxed 390 random, grown and altered starts, and any that split or came within 4.3 Å of its periodic image was dropped. r²SCAN+rVV10 at 450 eV on a 1×1 k-mesh shifted off Γ began to relax 16 of their low structures, and went on with 9, of which 3 had the full settings. A potential also chose some of the relaxations' steps, but every structure here ends on DFT's own forces (at most 0.06 eV/Å, or 0.08 in the other relaxed methods).", "definitions": "A cluster is heaped if an atom sits on top of others, or stands over 1.2 Å above one and clearly further from the slab, so an upright one counts. Any other is called flat, and can be tilted, puckered or even three-dimensional. Either may be a saddle. One under which a bond of the slab has parted counts apart, as reacted. Reactions, alloying and defects weren't searched for. But for their difference, the energies are of the lower of flat and heaped, and a positive binding is a gain.", "known_errors": "This method missed our own marks against measurements. In r²SCAN+rVV10, dimers' binding on metals had a median error of 47% (0.09 eV; always guessing the measured median gives 34%), too strong in 6 of 14, with the right sign in 10 of 11 changes over 0.1 eV. Lone atoms' binding, nearly all on metals, had a median error of 26% (0.53 eV; always guessing the measured median gives 15%), too strong in 21 of 26, with the right sign in 48 of 62 changes over 0.1 eV. Whether the flat cluster of six is the lower gave the observed wetting in 50 of 59 pairs, and wrongly said 'wets' in 9 and 'does not wet' in 0, while guessing that metals alone are wetted gets 50. No nitride, silica or passivated face was among these. A search of twice the effort from another seed, on 25 random pairs of this sort, ended over 0.1 eV lower for 8 of 129 structures and as much higher for 1 (by at most 1.2 eV, or 11% of that one's binding against free atoms). It found 6 forms that the first hadn't, and missed 3. With a denser mesh (and a metal one layer thicker) or a wider sheet, the binding per atom of 12 clusters of four against free atoms moved by at most 0.09 eV (2%). Heaped less flat moved by at most 0.11 eV (10% of its mean size), but for one case whose new search missed the lowest heap, by 2.0 eV.", "energies_eV": {"binding per atom, against lone adatoms": {"r²SCAN+rVV10": 0.15, "PBEsol": 0.16, "rev-vdW-DF2": 0.08}, "binding of the last atom, against a lone adatom": {"r²SCAN+rVV10": 0.38, "PBEsol": 0.4, "rev-vdW-DF2": 0.24}, "energy per atom over the bulk metal": {"r²SCAN+rVV10": 1.12, "PBEsol": 1.08, "rev-vdW-DF2": 0.93}, "binding per atom, against free atoms": {"r²SCAN+rVV10": 0.7, "PBEsol": 0.63, "rev-vdW-DF2": 0.44}}, "agreement_on_the_sign": {"binding per atom, against lone adatoms": "all 3 methods agree"}, "forms_not_found": {"heaped": "Of the heaped structures that r²SCAN+rVV10 followed, 8 became flat."}, "structures_in_r²SCAN+rVV10": {"surface_cell_ang": [[11.87, 0.0], [0.0, 11.87]], "flat": {"shape": "planar", "raised_atoms": 0, "distances_between_neighbours_ang": [3.0, 3.0, 3.86], "each_atom's_nearest_in_the_slab_ang": ["O 2.14", "O 2.24", "O 2.14"], "heights_over_the_clean_slab's_highest_atom_but_H_ang": [2.28, 2.31, 2.28], "largest_move_of_a_slab_atom_but_H_ang": 0.15, "bader_charge_e": 0.52, "atoms'_Hirshfeld_moments_muB": [-0.2, 0.3, -0.2], "moment_of_the_cell_muB": 0.0, "highest_filled_and_lowest_empty_level_on_the_mesh_from_the_vacuum_eV": [-3.74, -2.69], "binding_within_the_cluster_lifted_off_and_frozen_eV": 0.42, "binding_of_that_frozen_cluster_to_the_slab_eV": 1.67, "distance_to_its_periodic_image_ang": 8.9, "atoms_from_its_middle_ang": ["Mg 0.82 1.91 -0.01", "Mg 1.08 -1.08 0.02", "Mg -1.91 -0.82 -0.01"], "nearest_slab_atoms_ang": ["O -2.02 -0.96 -2.14", "O 0.96 2.02 -2.14", "O 0.98 -0.98 -2.21", "Mg -0.55 0.55 -2.33", "Mg 2.50 -2.50 -2.32", "Mg -0.56 3.54 -2.31", "Mg -3.54 0.56 -2.31", "Mg -0.50 -2.53 -2.28", "Mg 2.53 0.50 -2.29", "Mg -3.52 -2.48 -2.31", "Mg 2.48 3.52 -2.31"]}}, "lone_adatom": {"binding_against_the_free_atom_eV": {"r²SCAN+rVV10": 0.55, "PBEsol": 0.47, "rev-vdW-DF2": 0.37}, "in_r²SCAN+rVV10": {"each_atom's_nearest_in_the_slab_ang": ["O 2.09"], "heights_over_the_clean_slab's_highest_atom_but_H_ang": [2.28], "largest_move_of_a_slab_atom_but_H_ang": 0.2, "bader_charge_e": 0.21, "atoms'_Hirshfeld_moments_muB": [0.0], "moment_of_the_cell_muB": 0.0, "highest_filled_and_lowest_empty_level_on_the_mesh_from_the_vacuum_eV": [-4.01, -1.87]}}, "free_atom's_unpaired_electrons": {"r²SCAN+rVV10": 0.0, "PBEsol": 0.0, "rev-vdW-DF2": 0.0, "HSE06+D3(BJ)": 0.0}, "bulk_metal_cohesive_energy_eV": {"r²SCAN+rVV10": 1.82, "PBEsol": 1.72, "rev-vdW-DF2": 1.37}, "clean_slab_in_r²SCAN+rVV10": {"band_edges_from_the_vacuum_on_a_2x2_mesh_through_Gamma_eV": [-5.46, -1.36]}, "other_runs": "Those of the lone adatom, the clean slab and the other references are in this pair's record of two atoms, and each smaller cluster's in its own.", "run_times": ["relaxations with a learned potential, and not DFT, 3 runs (99 atoms): 2 to 12 s each on one shared H100.", "search for a cluster's structures on the learned potential PET-MAD-S v1.6.0 (99 atoms): 494 s on 8 vCPUs (AMD EPYC).", "search for a cluster's structures on the learned potential PET-OMat-S v1.0.0 (99 atoms): 384 s on 8 vCPUs (AMD EPYC).", "r²SCAN+rVV10 points of a first look at a cluster, in the DFT code, 4 runs (99 atoms): 11 s each on one H100.", "r²SCAN+rVV10 points of a first look at a cluster (first steps chosen on PET-MAD-S v1.6.0, corrected to them), in the DFT code, 3 runs (99 atoms): 19 s each on one H100.", "r²SCAN+rVV10 points of a first look at a cluster (first steps chosen on PET-OMat-S v1.0.0, corrected to them), in the DFT code, 9 runs (99 atoms): 17 to 25 s each on one H100.", "r²SCAN+rVV10 points that relax a cluster (first steps chosen on PET-MAD-S v1.6.0, corrected to them), in the DFT code (99 atoms): 17 s on one H100.", "r²SCAN+rVV10 points that relax a cluster (first steps chosen on PET-OMat-S v1.0.0, corrected to them), in the DFT code, 6 runs (99 atoms): 16 to 76 s each on one H100.", "r²SCAN+rVV10 points that relax a cluster, in the DFT code, 2 runs (99 atoms): 11 to 28 s each on one H100.", "r²SCAN+rVV10 points that relax a cluster, with the search for lower states (first steps chosen on PET-OMat-S v1.0.0, corrected to them), in the DFT code, 2 runs (99 atoms): 51 s each on one H100.", "r²SCAN+rVV10 points that relax a cluster, with the search for lower states, in the DFT code, 2 runs (99 atoms): 44 to 79 s each on one H100.", "PBEsol points that relax a cluster, with the search for lower states, in the DFT code (99 atoms): 21 s on one H100.", "rev-vdW-DF2 points that relax a cluster, with the search for lower states, in the DFT code (99 atoms): 25 s on one H100.", "r²SCAN+rVV10 single points of a cluster lifted off its slab, with the search for lower states, in the DFT code (3 atoms): 10 s on one H100."]}